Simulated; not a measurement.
{"property": "local vibrational modes of a defect", "host": "bixbyite In₂O₃", "formula": "In2O3", "defect": "C on a site of O paired with an interstitial H", "symbol": "C_O–H_i", "charge": "-1", "space_group_of_the_host": "Ia-3", "series": ["Local modes of an interstitial H paired with another defect, in bixbyite In₂O₃", "Local modes of C_O–H_i in bixbyite In₂O₃, by charge", "Local modes of C_O–H_i(-1) across hosts"], "method": "Every value is calculated by DFT, and not measured, in the plane-wave PAW program VASP 6.6.1, and is in the meta-GGA r²SCAN unless it's under another method's name. The cell has 80 sites, on the lattice of r²SCAN in our DFT code, with one mean-value k-point, a cutoff of 500 eV and the PAW files C_GW_new, H_GW, In_d and O_GW_new. Its charge has a uniform background, and its forces no correction for that. Each run began with a rough one in PBEsol, from neutral atoms, whose mismatch in charge can set off a BRMIX warning there. The form and spin that it starts from were the lowest at this charge in HSE06, in a search of many sites, shapes and spins in our DFT code, on an earlier build, in which this charge is stable for some Fermi levels. That leaves out states whose carrier spreads into the host's bands. Such a search misses a lower form in about 4% of cases. r²SCAN relaxed that start, and moved each light atom (H#1 and C#2) by ±0.02 Å along three axes. The other force constants began as the perfect supercell's in r²SCAN, with guessed springs for new bonds. Those that a local mode needs were then calculated, by further moves along it, until at least 95% of it lay along calculated moves. That analysis is by our own code. To compare methods, the screened hybrid HSE06 and the GGAs PBEsol and RPBE were each set to relax the defect in that cell, and to move it there along the highest of those modes, up to three (only the highest of a degenerate set), allowing for a small change in their shape. All keep that one lattice. Each method's own would change its values. A stretch's anharmonic levels solve Schrödinger's equation on r²SCAN's curve along that mode alone. That leaves out its coupling to bends, rotation and the neighbours' own motion, which matters most for H between two atoms or in a strong hydrogen bond. There is no dispersion term, spin–orbit coupling, temperature or zero-point expansion of the lattice.", "lab_check": "For modes of H, r²SCAN passed a check against 43 measured lines, mostly stretches, in Si, Ge, III–V and II–VI compounds and oxides. Taking the anharmonic fundamental where one is given, it was 3.3% off on average and 12% at worst, and its changes between defects in one host were 15% off, with the right sign in all 61 that were over 3%. Ten of those stretches have only a harmonic value, which was 5% too high on average. With the same anharmonic shifts, HSE06 was about 4% off (mostly too high), PBEsol 6% (mostly too low) and RPBE 3%. For modes of heavier atoms, r²SCAN passed a check against 45 measured lines in semiconductors, with none in an oxide. It found no mode for one. Its harmonic values of the rest were 2.0% off on average and 9% at worst, and its changes between defects in one host were 8% off, with the right sign in 269 of the 270 that were over 3%. HSE06 was about 2% off, and PBEsol and RPBE 3 to 4% too low. Over both H and heavier atoms, 45 isotope shifts were 4.6% off. Most of the measured lines were read in abstracts, reviews and tables, and no mode in a gap of the host's bands was among them.", "known_error": "In 95 defects in oxides, nitrides and other crystals with wide gaps, a cell of about twice this size changed local modes by 0.5% on average and 2.6% at most, but for one that relaxed otherwise. A 2×2×2 k-mesh changed those of about 120 defects by 0.2% on average and 3% at most. Harder PAW files at 950 eV changed 115 defects' modes by 0.5% on average and 7% at most. Moving every atom changed three defects' by at most 0.2%. A mode near a band's edge can count as local in one cell and not in another, and one can be missed if it's weakly localised, above all in a gap, or if it lies mostly on a displaced neighbour. Under 1,000 cm⁻¹ HSE06's values, which come from its forces, are now and then rough. ", "definitions": "A local mode here lies outside the perfect crystal's phonon bands (over 1% above their top, or in a gap and 2.5% clear of them), and has at least 30% of its kinetic energy on the light atoms and their neighbours. The defect's other atoms may have modes of their own, which are given apart, and only where they were calculated and lie over 2% above the bands. The point group is that of the atoms within about 3 Å of the defect, to 0.05 Å. Modes that it makes degenerate are given as one, at their mean, since the cell's shape and its k-points can split them, and can lower the point group too. Wavenumbers are harmonic unless they're called anharmonic, and are for each element's commonest isotope. Whether a mode shows in infrared absorption or Raman scattering isn't calculated. A light atom's force constants and own wavenumbers are with every other atom held, along its three principal axes, and aren't lines of a spectrum. Its quartiles are those of the wavenumbers among which its kinetic energy along that axis is shared once all atoms move. Inside the host's bands these are rough, since they rest mostly on the perfect crystal's force constants, and are no sharp lines. A small v is a vacancy.", "notes": ["The perfect host's force constants were calculated with the PAW file In_d_GW in place of In_d.", "In the search this charge was stable over less than 0.15 eV of Fermi levels in HSE06 and not stable in r²SCAN, so it may not occur in equilibrium."], "structure_in_r²SCAN": {"shape": "One H lies between the sites, with 1 C at 1.09 Å, 1 O at 2.10 Å and 3 In at 2.31 to 2.42 Å. One C lies on a 4-fold site of O, with 1 H at 1.09 Å and 4 In at 2.15 to 2.31 Å. Those two atoms are 1.09 Å apart.", "point_group": "C1", "atoms_Å": {"H#1": "0.000 0.000 0.000", "C#2": "-0.634 0.585 -0.674", "In#3": "0.365 2.267 0.218", "In#4": "0.020 -0.664 -2.330", "In#5": "-2.205 -0.675 0.206", "In#6": "-2.123 1.837 -1.923"}, "largest_force_left_eV/Å": 0.007}, "electrons_in_r²SCAN": {"net_spin_μB": 0, "least_gap_within_one_spin_at_the_k_point_eV": 1.53, "energies_of_other_net_spins_above_it_unrelaxed_eV": {"2 μB": 1.66}}, "top_of_the_host's_phonon_bands_in_r²SCAN": "628 cm⁻¹, from the force constants of a perfect cell of 160 sites. Those lack the long-range field of the longest longitudinal optical waves, which may lie higher, or in a gap. Without that field a gap among the optical bands can also close, and a mode in it then isn't listed.", "local_modes": [{"r²SCAN_wavenumber_cm⁻¹": 3044, "degeneracy": 1, "lies": "385% above the host's phonon bands", "motion": "It mainly stretches C#2–H#1.", "shares_of_its_kinetic_energy": {"H#1": 0.93, "C#2": 0.07}, "moves_for_a_longest_of_1": {"H#1": "0.58 -0.53 0.61", "C#2": "-0.05 0.04 -0.05"}, "changes_of_bonds_with_those_moves": {"H#1–C#2": 1.08}, "direction_of_H#1's_move": "3° from a ⟨111⟩ direction", "isotopes_in_r²SCAN": [{"change": "D in place of H at H#1", "wavenumber_cm⁻¹": 2232, "shift_cm⁻¹": -811.9, "ratio_of_H's_to_D's": 1.364}, {"change": "¹³C in place of ¹²C at C#2", "wavenumber_cm⁻¹": 3035, "shift_cm⁻¹": -8.6}], "anharmonic_in_r²SCAN": {"fundamental_cm⁻¹": 2918, "change_from_the_harmonic_%": -4.1, "first_overtone_cm⁻¹": 5711, "fundamental_with_D_cm⁻¹": 2164, "ratio_of_H's_to_D's": 1.348, "change_in_C#2–H#1_in_Å_and_energy_in_eV": ["-0.278 2.212", "-0.139 0.405", "0.000 0.000", "0.139 0.236", "0.278 0.738", "0.417 1.321"]}, "by_method_cm⁻¹": {"r²SCAN": 3044, "HSE06": 3065, "PBEsol": 2916, "RPBE": 2999, "r²SCAN on a shifted 2×2×2 k-mesh": 3043}, "methods'_range_as_%_of_their_mean": 5.0}, {"r²SCAN_wavenumber_cm⁻¹": 922, "degeneracy": 1, "lies": "47% above the host's phonon bands", "motion": "H#1 moves across its bond to C#2: a bend, or wag.", "shares_of_its_kinetic_energy": {"H#1": 0.97}, "moves_for_a_longest_of_1": {"H#1": "-0.48 -0.83 -0.28"}, "direction_of_H#1's_move": "22° from a ⟨110⟩ direction", "isotopes_in_r²SCAN": [{"change": "D in place of H at H#1", "no_value": "It then mixes with other modes, or no longer counts as local."}], "by_method_cm⁻¹": {"r²SCAN": 922, "HSE06": 909, "PBEsol": 876, "RPBE": 907, "r²SCAN on a shifted 2×2×2 k-mesh": 931}, "methods'_range_as_%_of_their_mean": 5.1}, {"r²SCAN_wavenumber_cm⁻¹": 694, "degeneracy": 1, "lies": "11% above the host's phonon bands", "motion": "C#2 moves to and fro between In#3 and In#4, lengthening one distance as it shortens the other: an asymmetric stretch.", "shares_of_its_kinetic_energy": {"C#2": 0.81, "H#1": 0.04}, "moves_for_a_longest_of_1": {"H#1": "-0.27 0.38 0.58", "C#2": "-0.36 -0.84 -0.40"}, "changes_of_bonds_with_those_moves": {"C#2–In#3": 1.04, "C#2–In#4": -0.7, "C#2–In#5": -0.61}, "direction_of_C#2's_move": "22° from a ⟨111⟩ direction", "isotopes_in_r²SCAN": [{"change": "D in place of H at H#1", "no_value": "It then mixes with other modes, or no longer counts as local."}, {"change": "¹³C in place of ¹²C at C#2", "wavenumber_cm⁻¹": 674, "shift_cm⁻¹": -20.0}], "by_method_cm⁻¹": {"r²SCAN": 694, "HSE06": 699, "PBEsol": 670, "RPBE": 692, "r²SCAN on a shifted 2×2×2 k-mesh": 695}, "methods'_range_as_%_of_their_mean": 4.2}, {"r²SCAN_wavenumber_cm⁻¹": 667, "degeneracy": 1, "lies": "6% above the host's phonon bands", "motion": "H#1 moves across its bond to C#2: a bend, or wag.", "shares_of_its_kinetic_energy": {"H#1": 0.77, "C#2": 0.1}, "moves_for_a_longest_of_1": {"H#1": "-0.64 0.10 0.76", "C#2": "-0.01 0.02 0.10"}, "changes_of_bonds_with_those_moves": {"C#2–In#4": 0.1}, "direction_of_H#1's_move": "7° from a ⟨110⟩ direction", "isotopes_in_r²SCAN": [{"change": "D in place of H at H#1", "no_value": "It then mixes with other modes, or no longer counts as local."}, {"change": "¹³C in place of ¹²C at C#2", "wavenumber_cm⁻¹": 663, "shift_cm⁻¹": -3.8}]}], "light_atoms_in_r²SCAN": [{"atom": "H#1", "neighbours_Å": {"C#2": 1.095}, "principal_axes": [{"axis": "-0.58 0.53 -0.61", "force_constant_eV/Å²": 31.9, "own_wavenumber_cm⁻¹": 2933, "quartiles_cm⁻¹": [3040, 3040, 3040]}, {"axis": "0.47 0.84 0.28", "force_constant_eV/Å²": 3.08, "own_wavenumber_cm⁻¹": 911, "quartiles_cm⁻¹": [920, 920, 920]}, {"axis": "0.66 -0.13 -0.74", "force_constant_eV/Å²": 1.49, "own_wavenumber_cm⁻¹": 635, "quartiles_cm⁻¹": [670, 670, 670]}], "harmonic_zero_point_energy_saved_by_D_meV": 79}, {"atom": "C#2", "neighbours_Å": {"H#1": 1.095, "In#3": 2.151, "In#4": 2.174, "In#5": 2.198, "In#6": 2.312}, "principal_axes": [{"axis": "-0.58 0.52 -0.62", "force_constant_eV/Å²": 38.3, "own_wavenumber_cm⁻¹": 932, "quartiles_cm⁻¹": [330, 480, 560]}, {"axis": "0.31 0.85 0.41", "force_constant_eV/Å²": 19.3, "own_wavenumber_cm⁻¹": 661, "quartiles_cm⁻¹": [690, 690, 690]}, {"axis": "0.75 0.05 -0.66", "force_constant_eV/Å²": 11.6, "own_wavenumber_cm⁻¹": 512, "quartiles_cm⁻¹": [480, 530, 550]}]}], "bonds_by_method_Å": {"H#1–C#2": {"r²SCAN": 1.095, "HSE06": 1.095, "PBEsol": 1.111, "RPBE": 1.099, "r²SCAN on a shifted 2×2×2 k-mesh": 1.095}}, "host_crystal": {"primitive_cell_Å": ["5.0785 5.0785 5.0785", "5.0785 -5.0785 -5.0785", "-5.0785 5.0785 -5.0785"], "supercell_matrices": {"80 sites": [[1, 0, 1], [0, 1, 1], [-1, -1, 0]]}}, "run_times": ["r²SCAN relaxation, force constants and local modes, in VASP, in the small cell (81 atoms): 2,023 s on 16 vCPUs (AMD EPYC).", "HSE06 relaxation and displacements, in VASP, in the small cell (81 atoms): 3,469 s on 32 vCPUs (AMD EPYC).", "PBEsol relaxation and displacements, in VASP, in the small cell (81 atoms): 461 s on 16 vCPUs (AMD EPYC).", "RPBE relaxation and displacements, in VASP, in the small cell (81 atoms): 612 s on 16 vCPUs (AMD EPYC).", "r²SCAN relaxation and displacements, in VASP, in the small cell, on a 2×2×2 k-mesh (81 atoms): 928 s on 32 vCPUs (AMD EPYC).", "r²SCAN single point at another spin, in VASP, in the small cell (81 atoms): 466 s on 16 vCPUs (AMD EPYC)."]}